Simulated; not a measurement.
{"step": "SiFI* → SiF* + I*", "face": "tetragonal WSi₂(112)", "method": "r²SCAN+rVV10 single points in two plane-wave PAW programs, our DFT code and VASP 6.6.1 (at 600 eV, mostly on its GW or hard potentials, with real-space projectors and from a rough start in RPBE), on a saddle and the minima on its two sides, as rev-vdW-DF2 made them from a learned potential's path. They share the slab of 84 atoms, the k-mesh and the smearing. Both values are without spin, so that they can be compared. rev-vdW-DF2 found no moment at the saddle, though r²SCAN may have a lower, magnetic state. The minima needn't be the lowest states of the reactants and products, and a star marks what is adsorbed. This tests the programs, and says nothing of the functional's own error.", "bonded": {"before": "Si to 1 Si and 1 W", "top": "Si to 2 Si and 1 W; I to 1 Si", "after": "Si to 2 Si and 1 W; I to 1 Si"}, "top_above_the_minimum_before_it_eV": {"our DFT code": 0.035, "VASP": 0.038, "difference": "0.003 eV, of values near zero"}, "top_above_the_minimum_after_it_eV": {"our DFT code": 0.36, "VASP": 0.37, "difference": "0.010 eV, 2.7% of their mean size"}, "run_times": ["r²SCAN+rVV10 single point on a slab in our DFT code, with a search for lower electronic states, 3 runs (87 atoms): 96 to 153 s each on 16 vCPUs (AMD EPYC, Intel Xeon)."]}